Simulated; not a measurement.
{"formula": "SrCuF5", "space_group": "C2/c", "property": "effective masses", "method": {"name": "r²SCAN without spin–orbit coupling or phonons, as the bare bands' conductivity masses, averaged over each edge's carriers at 300 K", "program": "The DFT code and BoltzTraP2 26.3.1", "known_error": "We have no test on magnets or on bands as narrow as its electrons' and holes', whose masses depend strongly on the functional, and whose real carriers often hop as small polarons."}, "notes": ["A carrier's mass is the harmonic mean over directions.", "The distance to the next band is the least at one k-point, among the states within 0.1 eV of the edge.", "The moments are held in their order, which a real crystal may have lost at 300 K. Another order, even of nearly the same energy, can halve or double a heavy mass.", "Values are capped at 50 mₑ. A heavier mass is only rough, and the interpolation's noise can make it far too light.", "Coordinates of k are in the reciprocal axes of the conventional cell.", "The remaining notes are on the crystal's structure and ground state.", "r²SCAN can choose the wrong magnetic order, or give one to a crystal that really has none."], "caution": "Some of these results are doubtful; see the notes after them.", "values": {"electron_mass_mₑ": 3.8, "electron_masses_by_direction_mₑ": {"along c": 1.4, "along b": 13, "normal to the bc plane": "over 50"}, "electron_density_of_states_mass_mₑ": 9.1, "effective_density_of_conduction_states_at_300_K_per_cm3": 6.9e+20, "conduction_bottom_at": "zone-boundary point k = (0, 0, 0.5)", "distance_to_the_next_conduction_band_of_its_spin_eV": 0.77, "hole_mass_mₑ": 9.6, "hole_masses_by_direction_mₑ": {"along b": 4.5, "normal to the bc plane": 14, "along c": "over 50"}, "hole_density_of_states_mass_mₑ": 13, "effective_density_of_valence_states_at_300_K_per_cm3": 1.2e+21, "valence_top_at": "zone-boundary point k = (0.5, 0.5, −0.5)", "distance_to_the_next_valence_band_of_its_spin_eV": 0.24}, "structure": {"cell": {"a": 9.237, "b": 6.625, "c": 7.688, "beta": 114.74}, "sites": [["Sr", "4e", 0, 0.4523, 0.25], ["Cu", "4a", 0, 0, 0], ["F", "4e", 0, 0.0559, 0.25], ["F", "8f", 0.0187, 0.2809, 0.9769], ["F", "8f", 0.2184, 0.028, 0.6126]], "relaxed_in": "r²SCAN", "starting_structure": "a guess, made by putting other elements into another crystal's structure, and relaxing or resizing it with learned potentials"}, "ground_state": {"method": "r²SCAN", "program": "dft", "energy_above_hull_meV_per_atom": 12, "magnetic_order": "antiferromagnetic"}, "notes_on_the_results": {"notes": ["Electrons, whose edge lies at the zone-boundary point k = (0, 0, 0.5): 1.43 mₑ along c, 12.7 along b and 190 normal to the bc plane, with a harmonic mean of 3.82. Their density-of-states mass, with all bands and valleys, is 9.13 mₑ. At the edge's own wavevector, the next band of its spin lies 0.89 eV higher. Among the states within 0.1 eV of the edge, that vertical distance falls to about 0.77 eV.", "Holes, whose edge lies at the zone-boundary point k = (0.5, 0.5, −0.5): 4.51 mₑ along b, 14.4 normal to the bc plane and 50 along c, with a harmonic mean of 9.65. Their density-of-states mass, with all bands and valleys, is 12.9 mₑ. At the edge's own wavevector, the next band of its spin lies 0.39 eV lower. Among the states within 0.1 eV of the edge, that vertical distance falls to about 0.24 eV.", "The gap of these bands, 1.31 eV, is well under HSE06's, 3.48, but HSE06 can overstate the gaps of such compounds, so either may be the nearer.", "The remaining notes are on the crystal's structure and ground state.", "Without a U, the gap in r²SCAN of a compound with moments on an open d shell can be several times too narrow."]}, "run_times": {"this_property": ["r²SCAN single point with band energies, 5 runs (14 atoms, 196 k-points, spin-polarised): from 30 s (bands at 123 k-points) to 43 s (bands at 320 k-points) on 16 vCPUs (AMD EPYC), summing to 3.0 min.", "BoltzTraP2, band interpolation and Boltzmann transport (14 atoms, 8 bands, 651 irreducible k-points): 10 s on 4 vCPUs (AMD EPYC).", "Together these used 48 vCPU-minutes."]}}